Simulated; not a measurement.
{"formula": "Rb2SbO(OH)5", "space_group": "P-1", "property": "Bader charges", "method": {"name": "r²SCAN, with Bader's analysis of the density", "program": "our DFT code", "known_error": "In our tests on over 100 crystals, our DFT code's and VASP's mean charges of an element differed by 0.01 e in the median, and by about 0.3 e at most, in perchlorates, where our DFT code's match a calculation with all the electrons."}, "notes": ["Sites are numbered by element in the order of the structure's list, and are given only where an element's atoms differ by 0.05 e or more.", "A Bader charge is not an oxidation state: in a salt it's usually smaller, and in an alloy it also counts how the atoms share the space.", "Our own script averages the atoms' charges, and gives any maximum of the density on a bond between two like atoms of a non-metal or metalloid to those atoms.", "The values leave out spin–orbit coupling.", "The remaining notes are on the crystal's structure and ground state.", "The gap in r²SCAN is typically 20 to 30% too narrow, by our tests."], "structure": {"cell": {"a": 5.353, "b": 6.808, "c": 9.348, "alpha": 84.45, "beta": 78.54, "gamma": 86.55}, "sites": [["Rb", "2i", 0.1665, 0.2301, 0.4164], ["Rb", "2i", 0.27, 0.693, 0.9251], ["Sb", "2i", 0.4687, 0.2311, 0.7256], ["O", "2i", 0.2215, 0.4502, 0.6739], ["O", "2i", 0.2292, 0.0198, 0.7046], ["O", "2i", 0.2535, 0.2485, 0.9256], ["O", "2i", 0.3143, 0.564, 0.2237], ["O", "2i", 0.3167, 0.9802, 0.1765], ["O", "2i", 0.3512, 0.7826, 0.4707], ["H", "2i", 0.1329, 0.5899, 0.2615], ["H", "2i", 0.1355, 0.9582, 0.2127], ["H", "2i", 0.3002, 0.9471, 0.618], ["H", "2i", 0.2987, 0.1416, 0.9941], ["H", "2i", 0.3009, 0.5484, 0.596]], "relaxed_in": "r²SCAN", "starting_structure": "a guess, made by putting other elements into another crystal's structure, and relaxing or resizing it with learned potentials"}, "values": {"mean_charges_e": {"Rb": 0.87, "Sb": 3.05, "O": -1.3, "H": 0.6}, "charges_of_unlike_sites_e": {"O1": -1.3, "O2": -1.3, "O3": -1.27, "O4": -1.3, "O5": -1.3, "O6": -1.32}, "mean_basin_volumes_Å3": {"Rb": 24.6, "Sb": 9.2, "O": 16.3, "H": 2.0}}, "ground_state": {"method": "r²SCAN", "program": "our DFT code", "energy_above_hull_meV_per_atom": 0, "magnetic_order": "none"}, "run_times": {"this_property": ["Our DFT code, r²SCAN single point with Bader charges (28 atoms, 126 k-points): 26 s on 16 vCPUs (Intel Xeon)."]}}